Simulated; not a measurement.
{"property": "nucleation of a metal on a surface: a small cluster, flat against heaped", "metal": "W", "atoms": 5, "substrate": "α-cristobalite SiO₂(101) with 4.9 single silanols per nm²", "series": ["W clusters on α-cristobalite SiO₂(101) with 4.9 single silanols per nm², by the number of atoms", "Clusters of 5 atoms on α-cristobalite SiO₂(101) with 4.9 single silanols per nm², by the metal", "Clusters of 5 W atoms, by the substrate"], "slab": "The slab was cut from the bulk crystal, with two sheets of tetrahedra. Its lowest layers are held at the bulk's places, and their cut bonds are capped with H. Its top was annealed with the learned potential PET-MAD-S 1.6, and r²SCAN+rVV10 then chose among several forms. Its cell has 112 atoms.", "method": "Plane-wave PAW DFT, with a dipole correction, a 2×2 k-mesh and 0.03 eV of Gaussian smearing, from which the energies are extrapolated to none. r²SCAN+rVV10 (cutoff 570 eV) chose the structures. PBEsol (510 eV) and rev-vdW-DF2 (510 eV) relaxed those again wherever they give a value, with no wider search. All are on r²SCAN+rVV10's lattice. In the DFT code each final energy had a search for lower electronic states with collinear spins, which doesn't try every magnetic order. There is no spin–orbit, zero-point or thermal term, and no vibrations were calculated. The free atom is in each method's lowest state, which needn't be the real atom's.", "search": "The learned potentials PET-MAD-S v1.6.0 and PET-OMat-S v1.0.0 (with D3) and a third one relaxed 606 random, grown and altered starts, some of them as deep as the lone adatom, and any that split or came within 4.3 Å of its periodic image was dropped. r²SCAN+rVV10 at 450 eV on a 1×1 k-mesh shifted off Γ began to relax 30 of their low structures, and went on with 8, of which 2 had the full settings. A potential also chose some of the relaxations' steps, but every structure here ends on DFT's own forces (at most 0.06 eV/Å, or 0.08 in the other relaxed methods). rev-vdW-DF2's values for the lone adatom are from another structure, which another search had chosen, and which is 0.19 eV lower in that method. The lone adatom was relaxed from a structure that another search had found.", "definitions": "A cluster is heaped if an atom sits on top of others, or stands over 1.2 Å above one and clearly further from the slab, so an upright one counts. Any other is called flat, and can be tilted, puckered or even three-dimensional. Either may be a saddle. One under which a bond of the slab has parted counts apart, as reacted. Reactions, alloying and defects weren't searched for. But for their difference, the energies are of the lower of flat and heaped, and a positive binding is a gain.", "known_errors": "This method missed our own marks against measurements. In r²SCAN+rVV10, dimers' binding on metals had a median error of 47% (0.09 eV; always guessing the measured median gives 34%), too strong in 6 of 14, with the right sign in 10 of 11 changes over 0.1 eV. Lone atoms' binding, nearly all on metals, had a median error of 26% (0.53 eV; always guessing the measured median gives 15%), too strong in 21 of 26, with the right sign in 48 of 62 changes over 0.1 eV. Whether the flat cluster of six is the lower gave the observed wetting in 50 of 59 pairs, and wrongly said 'wets' in 9 and 'does not wet' in 0, while guessing that metals alone are wetted gets 50. No nitride, silica or passivated face was among these. A search of twice the effort from another seed, on 25 random pairs of this sort, ended over 0.1 eV lower for 8 of 129 structures and as much higher for 1 (by at most 1.2 eV, or 11% of that one's binding against free atoms). It found 6 forms that the first hadn't, and missed 3. With a denser mesh (and a metal one layer thicker) or a wider sheet, the binding per atom of 12 clusters of four against free atoms moved by at most 0.09 eV (2%). Heaped less flat moved by at most 0.11 eV (10% of its mean size), but for one case whose new search missed the lowest heap, by 2.0 eV.", "doubts": ["Some of these results are doubtful; see the notes after them."], "energies_eV": {"binding per atom, against lone adatoms": {"r²SCAN+rVV10": 4.01, "rev-vdW-DF2": 4.56}, "binding of the last atom, against a lone adatom": {"r²SCAN+rVV10": 6.18}, "energy per atom over the bulk metal": {"r²SCAN+rVV10": 3.85, "rev-vdW-DF2": 3.57}, "binding per atom, against free atoms": {"r²SCAN+rVV10": 4.5, "rev-vdW-DF2": 5.16}, "binding against two clusters, of 3 and 2 atoms": {"r²SCAN+rVV10": 7.5, "rev-vdW-DF2": 7.07}}, "agreement_on_the_sign": {"binding per atom, against lone adatoms": "all 2 methods agree"}, "changes_of_form": ["In PBEsol the heaped cluster reacted with the surface."], "forms_not_found": {"flat": "Of the flat structures that r²SCAN+rVV10 followed, 9 became heaped."}, "reacted_over_the_lowest_intact_in_r²SCAN+rVV10_eV": -3.7, "structures_in_r²SCAN+rVV10": {"surface_cell_ang": [[12.86, 0.0], [-2.05, 12.69]], "heaped": {"shape": "three-dimensional", "raised_atoms": 2, "distances_between_neighbours_ang": [2.29, 2.32, 2.34, 2.44, 2.45, 2.49, 2.5, 2.81, 2.85], "each_atom's_nearest_in_the_slab_ang": ["O 2.15", "O 2.29", "O 2.13", "O 4.42", "Si 4.12"], "heights_over_the_clean_slab's_highest_atom_but_H_ang": [0.75, 1.3, 1.36, 3.29, 2.85], "largest_move_of_a_slab_atom_but_H_ang": 1.13, "bader_charge_e": 0.88, "atoms'_Hirshfeld_moments_muB": [0.3, 0.0, -0.4, 0.1, 0.1], "moment_of_the_cell_muB": 0.0, "highest_filled_and_lowest_empty_level_on_the_mesh_from_the_vacuum_eV": [-3.63, -2.93], "binding_within_the_cluster_lifted_off_and_frozen_eV": 19.18, "binding_of_that_frozen_cluster_to_the_slab_eV": 3.33, "distance_to_its_periodic_image_ang": 10.0, "atoms_from_its_middle_ang": ["W 0.38 0.90 -1.16", "W 0.97 -1.46 -0.61", "W -1.30 -0.57 -0.55", "W 0.76 -0.24 1.38", "W -0.80 1.37 0.94"], "nearest_slab_atoms_ang": ["O -2.65 -0.84 -2.17", "O 0.06 1.49 -3.20", "O 2.19 -3.05 -1.72", "Si -1.38 0.34 -3.01", "H -2.65 -1.76 -2.50", "H -0.98 -3.28 -1.71", "H 2.78 -3.67 -1.28", "O 1.27 -1.77 -3.75", "Si 2.54 -2.64 -3.31"]}, "reacted": {"shape": "three-dimensional", "distances_between_neighbours_ang": [2.27, 2.35, 2.39, 2.4, 2.44, 2.44, 2.56, 2.87, 2.92], "each_atom's_nearest_in_the_slab_ang": ["O 1.95, O 1.95", "H 2.01", "H 2.02", "O 2.23", "H 1.87, H 1.88"], "heights_over_the_clean_slab's_highest_atom_but_H_ang": [0.85, 2.94, 3.39, 1.3, 3.06], "slab_bonds_parted": {"H–O": 2}, "largest_move_of_a_slab_atom_but_H_ang": 0.59, "bader_charge_e": 2.3, "atoms'_Hirshfeld_moments_muB": [0.0, 0.0, 0.0, 0.0, 0.0], "moment_of_the_cell_muB": 0.0, "highest_filled_and_lowest_empty_level_on_the_mesh_from_the_vacuum_eV": [-3.71, -2.67], "distance_to_its_periodic_image_ang": 9.9, "atoms_from_its_middle_ang": ["W 0.79 0.24 -1.46", "W -0.56 -1.27 0.64", "W -0.36 0.94 1.08", "W -1.51 0.45 -1.01", "W 1.64 -0.35 0.75"], "nearest_slab_atoms_ang": ["H 1.59 1.43 1.32", "H 1.23 -2.18 0.52", "O 1.41 1.90 -2.26", "O 1.24 -1.18 -2.72", "O -2.69 1.53 -2.57", "H -2.71 2.48 -2.39", "O -1.80 -0.31 -4.18", "Si 1.36 2.69 -3.64"]}}, "lone_adatom": {"binding_against_the_free_atom_eV": {"r²SCAN+rVV10": 0.49, "rev-vdW-DF2": 0.6}, "in_r²SCAN+rVV10": {"each_atom's_nearest_in_the_slab_ang": ["O 2.43, H 2.44, O 2.74"], "heights_over_the_clean_slab's_highest_atom_but_H_ang": [0.82], "largest_move_of_a_slab_atom_but_H_ang": 0.34, "bader_charge_e": 0.17, "atoms'_Hirshfeld_moments_muB": [5.3], "moment_of_the_cell_muB": 6.0, "highest_filled_and_lowest_empty_level_on_the_mesh_from_the_vacuum_eV": [-3.68, -2.03]}}, "free_atom's_unpaired_electrons": {"r²SCAN+rVV10": 6.0, "PBEsol": 6.0, "rev-vdW-DF2": 6.0, "HSE06+D3(BJ)": 6.0}, "bulk_metal_cohesive_energy_eV": {"r²SCAN+rVV10": 8.35, "PBEsol": 9.14, "rev-vdW-DF2": 8.73}, "clean_slab_in_r²SCAN+rVV10": {"band_edges_from_the_vacuum_on_a_2x2_mesh_through_Gamma_eV": [-8.31, -1.59]}, "other_runs": "Those of the lone adatom, the clean slab and the other references are in this pair's record of two atoms, and each smaller cluster's in its own.", "notes_on_the_results": {"doubts": ["Under the flat cluster of 4, a slab atom over 4.5 Å away moved by 1.7 Å, so its energy may include a change of the surface itself.", "Under the heaped cluster of 4, a slab atom over 4.5 Å away moved by 1.5 Å, so its energy may include a change of the surface itself.", "Under the heaped cluster, a slab atom over 4.5 Å away moved by 0.8 Å, so its energy may include a change of the surface itself.", "With 1, 2, 3, 4 and 5 W a reacted structure lies lower in r²SCAN+rVV10, so the intact ones that the energies use are only metastable.", "The program questioned the state or energy of the lone adatom in HSE06+D3(BJ) (dispersion_reference_change)."]}, "run_times": ["relaxations with a learned potential, and not DFT, 4 runs (117 atoms): 1 to 43 s each on one shared H100.", "search for a cluster's structures on the learned potential PET-MAD-S v1.6.0 (117 atoms): 1,752 s on 8 vCPUs (AMD EPYC).", "search for a cluster's structures on the learned potential PET-OMat-S v1.0.0 (117 atoms): 1,512 s on 8 vCPUs (AMD EPYC).", "r²SCAN+rVV10 points of a first look at a cluster (first steps chosen on PET-OMat-S v1.0.0, corrected to them), in the DFT code, 10 runs (117 atoms): 258 to 638 s each on 8 vCPUs (AMD EPYC).", "r²SCAN+rVV10 points of a first look at a cluster, in the DFT code, 6 runs (117 atoms): 213 to 662 s each on 8 vCPUs (AMD EPYC).", "r²SCAN+rVV10 points of a first look at a cluster (first steps chosen on PET-MAD-S v1.6.0, corrected to them), in the DFT code, 4 runs (117 atoms): 306 to 623 s each on 8 vCPUs (AMD EPYC).", "r²SCAN+rVV10 points that relax a cluster (first steps chosen on PET-OMat-S v1.0.0, corrected to them), in the DFT code, 3 runs (117 atoms): 959 to 1,416 s each on 8 vCPUs (AMD EPYC).", "r²SCAN+rVV10 points that relax a cluster, in the DFT code (117 atoms): 387 s on 8 vCPUs (Intel Xeon).", "r²SCAN+rVV10 points that relax a cluster (first steps chosen on PET-MAD-S v1.6.0, corrected to them), in the DFT code (117 atoms): 157 s on 8 vCPUs (AMD EPYC).", "r²SCAN+rVV10 points that relax a cluster, with the search for lower states, in the DFT code (117 atoms): 505 s on 16 vCPUs (AMD EPYC).", "r²SCAN+rVV10 points that relax a cluster, with the search for lower states (first steps chosen on PET-MAD-S v1.6.0, corrected to them), in the DFT code (117 atoms): 447 s on 16 vCPUs (AMD EPYC).", "search for a cluster's structures at the lone adatom's depth, on the learned potential PET-MAD-S v1.6.0 (117 atoms): 500 s on 16 vCPUs (AMD EPYC).", "search for a cluster's structures at the lone adatom's depth, on the learned potential PET-OMat-S v1.0.0 (117 atoms): 487 s on 16 vCPUs (AMD EPYC).", "r²SCAN+rVV10 points of a first look at a cluster (first steps chosen on PET-MAD-S v1.6.0, corrected to them), in the DFT code, 5 runs (117 atoms): 32 to 61 s each on one H100.", "r²SCAN+rVV10 points of a first look at a cluster (first steps chosen on PET-OMat-S v1.0.0, corrected to them), in the DFT code, 5 runs (117 atoms): 22 to 58 s each on one H100.", "r²SCAN+rVV10 points that relax a cluster (first steps chosen on PET-MAD-S v1.6.0, corrected to them), in the DFT code, 2 runs (117 atoms): 77 to 86 s each on one H100.", "r²SCAN+rVV10 points that relax a cluster (first steps chosen on PET-OMat-S v1.0.0, corrected to them), in the DFT code (117 atoms): 87 s on one H100.", "PBEsol points that relax a cluster, with the search for lower states, in the DFT code, 3 runs (117 atoms): 181 to 605 s each on 16 vCPUs (AMD EPYC).", "rev-vdW-DF2 points that relax a cluster, with the search for lower states, in the DFT code (117 atoms): 310 s on 16 vCPUs (AMD EPYC).", "r²SCAN+rVV10 single points of a cluster lifted off its slab, with the search for lower states, in the DFT code (5 atoms): 151 s on 8 vCPUs (AMD EPYC)."]}